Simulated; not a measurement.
{"series": "Adsorption of the methylaluminium chlorides on bare MgO(100)", "what_changes": "the number of Cl", "about": "These values are gathered from the members' own records, and the series may have further members that aren't given here. A pair of members is compared in the methods that have both. The methods disagree on it if two put it in opposite orders, each by more than any stated margin, and it's otherwise too close to tell if one is within that margin. Signs are counted likewise. A percentage is null where the mean size is within the margin. Agreement between methods doesn't show that they're right.", "quantities": [{"quantity": "adsorption energy, in eV", "methods_and_checks": ["Plane-wave PAW DFT, with one adsorbate in a periodic slab's cell. A learned potential proposed the poses, r²SCAN+rVV10 relaxed the best, and the other functionals took its lowest structure, which they relaxed again on metals and left as it was elsewhere, so another form may be lower in them. Each value is for the lowest structure found in which the adsorbate stays whole, counted from the clean slab and the free adsorbate, and is negative for binding. A member that reacted in every start, or in effect in its lowest structure, is missing. Reactions weren't searched for and no barrier was calculated, so a member with no remark on a lower product may be only metastable too. Members can also differ in their cell, as each one's coverage shows, and unlike surfaces in their slab's thickness and in how fully they're ended."], "members": [{"member": "AlMe3", "note": "0.7 per nm²; Al bonded to the surface's O at 1.86 Å; counted from the monomer, though its vapour can be largely dimers; its class is unchecked against measurements", "r²SCAN+rVV10": -2.03, "rev-vdW-DF2": -1.65, "RPBE-D3": -1.97, "HSE06-D3": -2.31, "ωB97M-V": -2.01}, {"member": "AlMe2Cl", "note": "0.7 per nm²; Al bonded to the surface's O at 1.83 Å; counted from the monomer, though its vapour can be largely dimers; its class is unchecked against measurements", "r²SCAN+rVV10": -2.3, "rev-vdW-DF2": -1.94, "RPBE-D3": -2.2, "HSE06-D3": -2.61, "ωB97M-V": -2.3}, {"member": "AlCl3", "note": "0.7 per nm²; Al bonded to the surface's O at 1.78 Å; counted from the monomer, though its vapour can be largely dimers; its class is unchecked against measurements", "r²SCAN+rVV10": -2.9, "rev-vdW-DF2": -2.54, "RPBE-D3": -2.73, "HSE06-D3": -3.26, "ωB97M-V": -2.92}], "agreement": {"margin": 0.05, "all methods": {"on_each_member's_sign": {"agree": 3, "disagree": 0}, "on_each_pair's_order": {"agree": 3, "disagree": 0}}, "rev-vdW-DF2 against r²SCAN+rVV10": {"on_each_member's_sign": {"agree": 3, "disagree": 0}, "on_each_pair's_order": {"agree": 3, "disagree": 0}, "mean_difference": 0.367, "mean_absolute_difference_as_percent_of_the_mean_size": 15.2, "mean_absolute_difference_in_changes_between_members_as_percent_of_their_mean_size": 2.3}, "RPBE-D3 against r²SCAN+rVV10": {"on_each_member's_sign": {"agree": 3, "disagree": 0}, "on_each_pair's_order": {"agree": 3, "disagree": 0}, "mean_difference": 0.11, "mean_absolute_difference_as_percent_of_the_mean_size": 4.6, "mean_absolute_difference_in_changes_between_members_as_percent_of_their_mean_size": 12.6}, "HSE06-D3 against r²SCAN+rVV10": {"on_each_member's_sign": {"agree": 3, "disagree": 0}, "on_each_pair's_order": {"agree": 3, "disagree": 0}, "mean_difference": -0.317, "mean_absolute_difference_as_percent_of_the_mean_size": 13.1, "mean_absolute_difference_in_changes_between_members_as_percent_of_their_mean_size": 9.2}, "ωB97M-V against r²SCAN+rVV10": {"on_each_member's_sign": {"agree": 3, "disagree": 0}, "on_each_pair's_order": {"agree": 3, "disagree": 0}, "mean_difference": 0.0, "mean_absolute_difference_as_percent_of_the_mean_size": 0.6, "mean_absolute_difference_in_changes_between_members_as_percent_of_their_mean_size": 4.6}}}]}